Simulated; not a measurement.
{"material": "F-43m GaP(100) on C2/m Gd₃BiO₃(100)", "family": "junctions of semiconductors and insulators", "design": {"substrate": "Gd3BiO3", "film": "GaP", "fit": 1}, "method": "One abrupt interface between two stoichiometric slabs in vacuum, at 0 K, with the film strained to the substrate. Indices are on the axes of each space group's standard setting. Each crystal was relaxed beforehand in r²SCAN+rVV10 in VASP. The learned potential PET-MAD ranked its faces and endings, and with D3 chose the arrangement, and but for magnetic metals and some other magnets set the film's thinning and inner displacements and each slab's far face, which DFT holds as they are. r²SCAN+rVV10 in our DFT code (PAW, 480 eV, dipole correction) relaxed up to 6 Å on each side of the interface, and the same atoms of each slab alone, for up to three pairs of endings. The values are those of the pair with the highest work of separation less the cost of its two cuts, which is the potential's less what the bare slabs gain in DFT. Band edges are those of the unstrained bulk crystals in HSE06, plus any spin–orbit shift from r²SCAN in VASP, lined up by the atoms' potentials in each slab's middle, and followed to the interface along any field there.", "check_against_measurements": {"summary": "The valence offsets were compared with published measurements on 103 pairs, whatever face was measured, and the conduction offsets on 40, many of them derived from measured gaps. They were 0.91 and 0.93 eV off (root mean square). Half of the valence offsets were within 0.38 eV, but 19 missed by over 1 eV, and the worst by 3.9 eV. Sorted afterwards, those with a face that is said to be made neutral by a partly filled plane, or with a warning of a field, did no better than predicting no change, and those with a gap of over 6 eV were about 1.2 eV off. The work and the dipole are unchecked. About a fifth of the library was added after this comparison: most of its magnets, ordered alloys and semimetals, every crystal of over 24 atoms, and those with Pr, Nd or a noble gas.", "properties": {"valence offset": {"bar": "missed, with a mean error in a change of 0.92 eV, against a bar of 0.35 and 1.76 for predicting no change", "least_change_taken_as_resolved": "0.95 eV"}, "conduction offset": {"bar": "missed, with a mean error in a change of 0.70 eV, against a bar of 0.35 and 1.42 for predicting no change", "least_change_taken_as_resolved": "0.95 eV"}}}, "known_limit": "Where our DFT code holds a lanthanide's 4f shell in the core, it uses pslibrary's PAW files with an added f projector. That projector was set by agreement with VASP, so a repeat in VASP isn't wholly independent. Our DFT code often warns that a k-mesh, which is shifted off Γ, lacks the crystal's symmetry. For 107 bulk crystals with that warning, the HSE06 gaps were within 0.1 eV of VASP's. Its effect on the slabs is untested.", "warnings": ["Spin–orbit coupling may close or invert Gd₃BiO₃'s gap, which these edges don't allow for, so they may be out by a few tenths of an eV.", "The 4f electrons of Gd are held in the core, as for a trivalent atom, by pslibrary's PAW files with an added f projector that was set by agreement with VASP.", "Nothing tests how far the two crystals would react in time, or whether this interface could be grown. Other faces, endings or oxygen contents can give very different values."], "caution": "Some of these results are doubtful; see the notes after them.", "substrate": {"formula": "Gd3BiO3", "space_group": "C2/m", "lattice_lengths_A": [13.196, 3.935, 11.794], "face": "(100)", "cells_in_the_ending": 1, "outer_planes_before_relaxing": "O, Gd₂Bi at 0.7 Å, GdO at 1.1 Å, O at 1.5 Å", "on_the_relaxed_bare_face": "each element's outermost atom lies at a depth of 0.0 Å for O, 0.4 Å for Bi and 0.7 Å for Gd", "hse06_gap_eV": 0.62, "r2scan_rvv10_gap_without_spin_orbit_coupling_eV": 0.48, "spin_orbit_coupling_included": true, "bare_ionisation_energy_eV": 2.56, "bare_electron_affinity_eV": 1.94}, "film": {"formula": "GaP", "space_group": "F-43m", "lattice_lengths_A": [5.434, 5.434, 5.434], "face": "(100)", "cells_in_the_ending": 2, "outer_planes_before_relaxing": "Ga, P₂ at 1.4 Å, Ga₂ at 2.7 Å", "on_the_relaxed_bare_face": "each element's outermost atom lies at a depth of 0.0 Å for Ga and 0.2 Å for P", "note": "The lattice lengths are the unstrained crystal's, and the bare levels the strained film's.", "hse06_gap_eV": 2.21, "r2scan_rvv10_gap_without_spin_orbit_coupling_eV": 1.79, "spin_orbit_coupling_included": true, "bare_ionisation_energy_eV": 5.41, "bare_electron_affinity_eV": 3.2}, "fit": "6 cells of GaP(100) on 2 of Gd₃BiO₃(100), with [011] along [010], in 92.8 Å² and 196 atoms; the film is strained by +2.4% and +2.3% in the plane and −2.2% along its normal", "values": {"valence_offset_eV": -1.77, "conduction_offset_eV": -0.18, "work_of_separation_J_per_m2": 1.11, "shortest_distance_across_A": 1.89, "interface_dipole_eV": 1.08, "alignment": "staggered (type II), with the lower conduction edge in GaP and the higher valence edge in Gd₃BiO₃"}, "standard_errors": {"valence_offset_eV": 0.05, "conduction_offset_eV": 0.05, "interface_dipole_eV": 0.05}, "definitions": {"valence_offset_eV": "The film's valence edge less the substrate's.", "conduction_offset_eV": "The film's conduction edge less the substrate's.", "work_of_separation_J_per_m2": "The energy to part the interface into two relaxed slabs, with the film still strained.", "shortest_distance_across_A": "The shortest distance between an atom of the substrate and one of the film.", "interface_dipole_eV": "How far joining raises the film's levels against the substrate's, from where a common vacuum level puts them.", "standard_errors": "Rough allowances for tied endings, a field in a slab, charge in r²SCAN's bands or a semimetal's gap on the k-mesh. They aren't statistical, and leave out the method's own error."}, "search": ["the learned potential PET-MAD, with D3's dispersion, relaxed 32 placings of 2 pairs of endings, and has a work of separation of 1.21 J/m² for this one", "Gd₃BiO₃ ends, before relaxing and in one cell of its face, in O, Gd₂Bi at 0.7 Å, GdO at 1.1 Å, O at 1.5 Å", "GaP(100) is made neutral by a partly filled outer plane, and ends, before relaxing and in 2 cells of its face, in Ga, P₂ at 1.4 Å, Ga₂ at 2.7 Å", "the potential has no spin, and was given Y in place of Gd"], "other_endings": ["in the same DFT with GaP ending in P, Ga₂ at 1.4 Å, P₂ at 2.7 Å, which ranks 0.22 J/m² behind: valence offset −1.36 eV, conduction offset +0.23 eV, dipole +2.78 eV and work of separation 1.25 J/m², with a bare ionisation energy of 6.70 eV for GaP and P–Bi nearest across (its joined cell's furthest atom, of Bi, moved 1.55 Å; less sure, for a field in a slab, next to no gap in the joined cell, states deep in a bare slab's gap and a rearranged joined cell)"], "bonding": "shortest distance across 1.89 Å (Ga–O, the film's atom first); contacts within 1.17 times their covalent radii and 0.7 Å of both atoms' shortest: Ga–O 1.1 per nm² at 1.89 Å, Ga–Bi 2.2 per nm² at 2.76–2.77 Å, P–Gd 4.3 per nm² at 2.96–3.16 Å, Ga–Gd 2.2 per nm² at 3.17–3.45 Å", "structure": {"cell_A": [[-7.869, 0.0, 0.0], [-3.935, -11.794, 0.0], [0.0, 0.0, 53.76]], "symbols": "O Bi Gd Gd Gd O O O O Gd Gd Gd Bi O O Bi Gd Gd Gd O O O O Gd Gd Gd Bi O O Bi Gd Gd Gd O O O O Gd Gd Gd Bi O O Bi Gd Gd Gd O O O O Gd Gd Gd Bi O O Bi Gd Gd Gd O O O O Gd Gd Gd Bi O O Bi Gd Gd Gd O O O O Gd Gd Gd Bi O O Bi Gd Gd Gd O O O O Gd Gd Gd Bi O O Bi Gd Gd Gd O O O O Gd Gd Gd Bi O Ga P P Ga Ga P P Ga Ga P P Ga Ga P P Ga Ga P P Ga Ga P P Ga Ga P P Ga Ga P P Ga Ga P P Ga Ga P P Ga Ga P P Ga Ga P P Ga Ga P P Ga Ga P P Ga Ga P P Ga Ga P P Ga Ga P P Ga Ga P P Ga Ga P P Ga Ga P P Ga Ga P P Ga", "substrate_atoms": 112, "positions_from_the_learned_potential_A": [[-3.94, -8.83, 6.99], [-5.9, -3.73, 7.2], [-7.87, -6.65, 7.61], [-7.87, -1.17, 7.67], [-5.9, -9.48, 7.8], [-5.9, -0.04, 7.95], [-5.9, -7.32, 8.32], [-3.94, -5.97, 9.71], [-7.87, -1.45, 9.87], [-7.87, -3.8, 10.02], [-5.91, -0.3, 10.36], [-5.9, -6.72, 10.5], [-7.87, -9.6, 10.48], [-5.9, -4.24, 11.09], [-5.9, -0.42, 12.55], [-3.93, -6.85, 13.21], [-5.9, -9.69, 13.23], [-5.9, -4.28, 13.32], [-7.87, -0.87, 13.59], [-3.93, -3.19, 13.68], [-7.87, -10.49, 14.02], [-5.9, -9.11, 15.42], [-5.9, -4.61, 15.76], [-5.9, -6.93, 15.85], [-3.93, -3.52, 16.12], [-3.93, -9.9, 16.21], [-5.9, -0.95, 16.23], [-7.87, -7.38, 16.89], [-3.93, -3.58, 18.35], [-5.9, -10.01, 19.01], [-7.87, -1.05, 19.02], [-7.87, -7.44, 19.11], [-5.9, -4.03, 19.39], [-5.9, -6.35, 19.48], [-5.9, -1.85, 19.81], [-3.93, -0.47, 21.22], [-7.87, -7.77, 21.55], [-7.87, -10.08, 21.64], [-5.9, -6.67, 21.91], [-5.9, -1.27, 22.01], [-7.87, -4.11, 22.02], [-5.9, -10.54, 22.68], [-5.91, -6.78, 24.11], [-3.93, -1.38, 24.7], [-5.9, -4.31, 24.75], [-5.9, -10.59, 24.96], [-7.87, -7.25, 25.17], [-3.93, -9.53, 25.39], [-7.87, -5.08, 25.46], [-5.93, -3.71, 26.89], [-5.89, -10.96, 27.31], [-5.87, -1.51, 27.39], [-3.93, -9.94, 27.88], [-3.94, -4.33, 27.62], [-5.91, -7.27, 27.78], [-7.87, -2.27, 28.21], [-7.87, -8.83, 6.99], [-1.97, -3.73, 7.2], [-3.94, -6.65, 7.61], [-3.94, -1.17, 7.67], [-9.84, -9.48, 7.8], [-1.97, -0.04, 7.95], [-9.84, -7.32, 8.32], [-7.87, -5.97, 9.71], [-3.94, -1.45, 9.87], [-3.94, -3.8, 10.02], [-1.97, -0.3, 10.36], [-9.84, -6.72, 10.5], [-3.93, -9.6, 10.48], [-1.97, -4.24, 11.09], [-1.97, -0.42, 12.55], [-7.87, -6.85, 13.21], [-9.84, -9.69, 13.23], [-1.97, -4.28, 13.32], [-3.93, -0.87, 13.59], [-7.87, -3.19, 13.68], [-3.93, -10.49, 14.02], [-9.84, -9.11, 15.42], [-1.97, -4.61, 15.76], [-9.84, -6.93, 15.85], [-7.87, -3.52, 16.12], [-7.87, -9.9, 16.21], [-1.97, -0.95, 16.23], [-3.93, -7.38, 16.89], [-7.87, -3.58, 18.35], [-9.84, -10.01, 19.01], [-3.93, -1.05, 19.02], [-3.93, -7.44, 19.11], [-1.97, -4.03, 19.39], [-9.84, -6.35, 19.48], [-1.97, -1.85, 19.81], [-7.87, -0.47, 21.22], [-3.93, -7.77, 21.55], [-3.93, -10.08, 21.64], [-9.84, -6.67, 21.91], [-1.97, -1.27, 22.01], [-3.93, -4.11, 22.02], [-9.84, -10.54, 22.68], [-9.82, -6.78, 24.11], [-7.87, -1.39, 24.74], [-1.97, -4.31, 24.75], [-9.83, -10.59, 24.97], [-3.93, -7.24, 25.17], [-7.86, -9.52, 25.46], [-3.93, -5.06, 25.47], [-1.94, -3.71, 26.9], [-9.83, -10.96, 27.3], [-2.0, -1.51, 27.4], [-7.86, -9.94, 27.91], [-7.87, -4.49, 27.6], [-9.8, -7.27, 27.78], [-3.94, -2.16, 27.99], [-5.89, -4.54, 46.77], [-3.7, -4.54, 46.65], [-4.13, -8.47, 46.65], [-3.91, -2.57, 45.23], [-3.91, -6.5, 45.23], [-5.88, -6.51, 43.87], [-9.82, -6.51, 43.87], [-9.82, -8.47, 42.55], [-1.95, -4.54, 42.55], [-3.91, -4.54, 41.23], [-3.91, -8.48, 41.23], [-7.85, -6.51, 39.9], [-3.91, -6.51, 39.9], [-5.88, -6.51, 38.57], [-9.82, -6.51, 38.57], [-5.88, -4.54, 37.24], [-1.95, -4.54, 37.24], [-3.91, -4.54, 35.91], [-3.91, -8.48, 35.91], [-7.85, -6.51, 34.59], [-3.91, -6.5, 34.6], [-5.87, -6.49, 33.28], [-9.83, -6.49, 33.28], [-9.86, -8.41, 31.93], [-5.85, -8.4, 31.93], [-3.92, -4.58, 30.51], [-3.92, -8.8, 30.65], [-3.92, -6.74, 29.68], [-9.82, -8.47, 46.77], [-7.64, -8.47, 46.65], [-4.13, -0.61, 46.65], [-7.85, -6.51, 45.23], [-7.85, -10.44, 45.23], [-9.82, -10.44, 43.87], [-5.88, -10.44, 43.87], [-1.95, -0.61, 42.55], [-5.88, -8.47, 42.55], [-7.85, -8.48, 41.23], [-3.91, -0.61, 41.23], [-3.91, -10.44, 39.9], [-7.85, -10.44, 39.9], [-9.82, -10.44, 38.57], [-5.88, -10.44, 38.57], [-9.82, -8.48, 37.24], [-5.88, -8.48, 37.24], [-7.85, -8.48, 35.91], [-3.91, -0.61, 35.91], [-3.91, -10.44, 34.61], [-7.85, -10.44, 34.67], [-9.76, -10.44, 33.27], [-5.94, -10.44, 33.28], [-1.94, -0.64, 31.91], [-5.88, -0.63, 31.91], [-7.85, -8.27, 30.5], [-3.91, -0.57, 30.41], [-7.84, -10.33, 31.37], [-1.95, -0.61, 46.77], [-7.64, -0.61, 46.65], [-8.07, -4.54, 46.65], [-3.91, -10.44, 45.23], [-7.85, -2.57, 45.23], [-1.95, -2.57, 43.87], [-5.88, -2.57, 43.87], [-5.88, -4.54, 42.55], [-5.88, -0.61, 42.55], [-7.85, -0.61, 41.23], [-7.85, -4.54, 41.23], [-3.91, -2.58, 39.9], [-7.85, -2.58, 39.9], [-1.95, -2.58, 38.57], [-5.88, -2.58, 38.57], [-1.95, -0.61, 37.24], [-5.88, -0.61, 37.24], [-7.85, -0.61, 35.91], [-7.85, -4.54, 35.91], [-3.91, -2.58, 34.57], [-7.85, -2.58, 34.57], [-1.95, -2.6, 33.22], [-5.88, -2.6, 33.21], [-5.85, -4.58, 31.88], [-1.98, -4.58, 31.88], [-7.85, -0.24, 30.57], [-7.85, -4.66, 30.53], [-7.85, -2.44, 30.12]], "relaxed_positions_A": [[-3.94, -8.83, 6.99], [-5.9, -3.73, 7.2], [-7.87, -6.65, 7.61], [-7.87, -1.17, 7.67], [-5.9, -9.48, 7.8], [-5.9, -0.04, 7.95], [-5.9, -7.32, 8.32], [-3.94, -5.97, 9.71], [-7.87, -1.45, 9.87], [-7.87, -3.8, 10.02], [-5.91, -0.3, 10.36], [-5.9, -6.72, 10.5], [-7.87, -9.6, 10.48], [-5.9, -4.24, 11.09], [-5.9, -0.42, 12.55], [-3.93, -6.85, 13.21], [-5.9, -9.69, 13.23], [-5.9, -4.28, 13.32], [-7.87, -0.87, 13.59], [-3.93, -3.19, 13.68], [-7.87, -10.49, 14.02], [-5.9, -9.11, 15.42], [-5.9, -4.61, 15.76], [-5.9, -6.93, 15.85], [-3.93, -3.52, 16.12], [-3.93, -9.9, 16.21], [-5.9, -0.95, 16.23], [-7.87, -7.38, 16.89], [-3.93, -3.58, 18.35], [-5.9, -10.01, 19.01], [-7.87, -1.05, 19.02], [-7.87, -7.44, 19.11], [-5.9, -4.03, 19.39], [-5.9, -6.35, 19.48], [-5.9, -1.85, 19.81], [-3.93, -0.47, 21.22], [-7.87, -7.77, 21.55], [-7.87, -10.08, 21.64], [-5.9, -6.67, 21.91], [-5.9, -1.27, 22.01], [-7.87, -4.11, 22.02], [-5.9, -10.54, 22.68], [-5.91, -6.82, 24.12], [-3.93, -1.35, 24.78], [-5.9, -4.2, 24.75], [-5.89, -10.61, 24.98], [-7.87, -7.22, 25.16], [-3.93, -9.53, 25.45], [-7.87, -5.04, 25.49], [-5.94, -3.67, 26.94], [-5.89, -10.9, 27.38], [-5.88, -1.47, 27.46], [-3.93, -9.84, 27.89], [-3.94, -4.33, 27.68], [-5.93, -7.21, 27.81], [-7.87, -2.29, 28.35], [-7.87, -8.83, 6.99], [-1.97, -3.73, 7.2], [-3.94, -6.65, 7.61], [-3.94, -1.17, 7.67], [-9.84, -9.48, 7.8], [-1.97, -0.04, 7.95], [-9.84, -7.32, 8.32], [-7.87, -5.97, 9.71], [-3.94, -1.45, 9.87], [-3.94, -3.8, 10.02], [-1.97, -0.3, 10.36], [-9.84, -6.72, 10.5], [-3.93, -9.6, 10.48], [-1.97, -4.24, 11.09], [-1.97, -0.42, 12.55], [-7.87, -6.85, 13.21], [-9.84, -9.69, 13.23], [-1.97, -4.28, 13.32], [-3.93, -0.87, 13.59], [-7.87, -3.19, 13.68], [-3.93, -10.49, 14.02], [-9.84, -9.11, 15.42], [-1.97, -4.61, 15.76], [-9.84, -6.93, 15.85], [-7.87, -3.52, 16.12], [-7.87, -9.9, 16.21], [-1.97, -0.95, 16.23], [-3.93, -7.38, 16.89], [-7.87, -3.58, 18.35], [-9.84, -10.01, 19.01], [-3.93, -1.05, 19.02], [-3.93, -7.44, 19.11], [-1.97, -4.03, 19.39], [-9.84, -6.35, 19.48], [-1.97, -1.85, 19.81], [-7.87, -0.47, 21.22], [-3.93, -7.77, 21.55], [-3.93, -10.08, 21.64], [-9.84, -6.67, 21.91], [-1.97, -1.27, 22.01], [-3.93, -4.11, 22.02], [-9.84, -10.54, 22.68], [-9.83, -6.82, 24.12], [-7.87, -1.36, 24.8], [-1.97, -4.2, 24.75], [-9.85, -10.61, 24.98], [-3.93, -7.21, 25.18], [-7.87, -9.51, 25.52], [-3.94, -5.01, 25.5], [-1.94, -3.67, 26.94], [-9.84, -10.9, 27.38], [-1.99, -1.47, 27.46], [-7.87, -9.84, 27.84], [-7.87, -4.51, 27.67], [-9.8, -7.21, 27.81], [-3.94, -2.14, 28.11], [-5.89, -4.61, 46.97], [-3.71, -4.61, 46.85], [-4.13, -8.54, 46.85], [-3.91, -2.65, 45.43], [-3.92, -6.58, 45.43], [-5.88, -6.58, 44.07], [-9.82, -6.58, 44.07], [-9.82, -8.54, 42.75], [-1.95, -4.61, 42.75], [-3.92, -4.62, 41.43], [-3.92, -8.55, 41.43], [-7.85, -6.58, 40.1], [-3.92, -6.58, 40.1], [-5.88, -6.58, 38.77], [-9.82, -6.58, 38.77], [-5.88, -4.62, 37.44], [-1.95, -4.62, 37.44], [-3.92, -4.62, 36.11], [-3.92, -8.55, 36.11], [-7.85, -6.58, 34.76], [-3.92, -6.58, 34.77], [-5.88, -6.57, 33.43], [-9.82, -6.57, 33.43], [-9.86, -8.51, 32.07], [-5.84, -8.51, 32.07], [-3.92, -4.64, 30.63], [-3.92, -8.81, 30.75], [-3.92, -6.79, 29.67], [-9.82, -8.54, 46.97], [-7.64, -8.54, 46.85], [-4.13, -0.68, 46.85], [-7.85, -6.58, 45.43], [-7.85, -10.51, 45.43], [-9.82, -10.51, 44.07], [-5.88, -10.51, 44.07], [-1.95, -0.68, 42.75], [-5.88, -8.54, 42.75], [-7.85, -8.55, 41.43], [-3.92, -0.68, 41.43], [-3.92, -10.51, 40.1], [-7.85, -10.51, 40.1], [-9.82, -10.51, 38.77], [-5.88, -10.51, 38.77], [-9.82, -8.55, 37.44], [-5.88, -8.55, 37.44], [-7.85, -8.55, 36.11], [-3.92, -0.68, 36.11], [-3.92, -10.51, 34.8], [-7.85, -10.51, 34.82], [-9.8, -10.5, 33.48], [-5.9, -10.49, 33.48], [-1.92, -0.69, 32.15], [-5.91, -0.69, 32.15], [-7.85, -8.31, 30.6], [-3.91, -0.74, 30.7], [-7.85, -10.41, 31.24], [-1.95, -0.68, 46.97], [-7.64, -0.68, 46.85], [-8.07, -4.61, 46.85], [-3.91, -10.51, 45.43], [-7.85, -2.64, 45.43], [-1.95, -2.65, 44.07], [-5.88, -2.65, 44.07], [-5.88, -4.61, 42.75], [-5.88, -0.68, 42.75], [-7.85, -0.68, 41.43], [-7.85, -4.62, 41.43], [-3.92, -2.65, 40.1], [-7.85, -2.65, 40.1], [-1.95, -2.65, 38.77], [-5.88, -2.65, 38.77], [-1.95, -0.68, 37.44], [-5.88, -0.68, 37.44], [-7.85, -0.68, 36.11], [-7.85, -4.62, 36.11], [-3.92, -2.65, 34.76], [-7.85, -2.66, 34.76], [-1.95, -2.69, 33.42], [-5.88, -2.69, 33.42], [-5.85, -4.65, 32.01], [-1.98, -4.65, 32.01], [-7.85, -0.33, 30.77], [-7.85, -4.72, 30.67], [-7.86, -2.5, 30.23]], "largest_force_eV_per_A": 0.021}, "notes_on_the_results": {"warnings": ["The slab of Gd₃BiO₃ carries a field, by which its levels are put 0.36 eV higher at the interface than in its middle. The values are less sure for that.", "Alone, the slab of Gd₃BiO₃ has states deep in its gap, as a face that isn't fully reconstructed does. Its bare levels, the dipole and the work may therefore be far from a real surface's, and so may the line-up where the crystals hardly bond.", "GaP's bare levels, and so the dipole, are those of its partly filled plane, and may be far from a real surface's. So may the line-up, where the crystals hardly bond.", "The joined cell has next to no gap in r²SCAN, so the offsets depend on how the states there are filled.", "The joined cell has rearranged, moving an atom of Ga in GaP by 1.8 Å, and another search could end elsewhere."]}, "run_times": ["structure search with the learned potential PET-MAD and D3 (196 atoms): 449 s on 16 vCPUs (AMD EPYC).", "r²SCAN+rVV10 potentials and edges of a bulk crystal in our DFT code (14 atoms): 13 s on 16 vCPUs (Intel Xeon).", "HSE06 band edges of a bulk crystal in our DFT code (14 atoms): 165 s on 16 vCPUs (Intel Xeon).", "r²SCAN+rVV10 potentials and edges of a bulk crystal in our DFT code (2 atoms): 3 s on 16 vCPUs (AMD EPYC).", "HSE06 band edges of a bulk crystal in our DFT code (2 atoms): 8 s on 16 vCPUs (Intel Xeon).", "r²SCAN+rVV10 relaxation of a slab in our DFT code, 5 runs (112 to 196 atoms): 601 to 5,193 s each on 16 vCPUs (AMD EPYC, Intel Xeon).", "r²SCAN+rVV10 single point of a slab in our DFT code, 3 runs (112 to 196 atoms): 638 to 5,079 s each on 16 vCPUs (AMD EPYC, Intel Xeon).", "r²SCAN+rVV10 relaxation of a slab in our DFT code, 2 runs (84 atoms): 96 to 109 s each on 16 vCPUs (Intel Xeon).", "r²SCAN+rVV10 single point of a slab in our DFT code, 2 runs (84 atoms): 59 to 60 s each on 16 vCPUs (Intel Xeon)."]}